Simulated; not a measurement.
{"series": "Local modes of Al_Si–N_O(+3) across hosts", "what_changes": "the host", "about": "These values are gathered from the members' own records, and the series may have further members that aren't given here. A pair of members is compared in the methods that have both. The methods disagree on it if two put it in opposite orders, each by more than any stated margin, and it's otherwise too close to tell if one is within that margin. Signs are counted likewise. A percentage is null where the mean size is within the margin. Agreement between methods doesn't show that they're right.", "quantities": [{"quantity": "the harmonic wavenumber of the highest local vibrational mode of the defect's light atoms and their neighbours, in cm⁻¹", "methods_and_checks": ["Plane-wave PAW DFT in VASP, by finite displacements, in cells of 64 to 224 sites. Each method relaxes the defect itself, on one fixed lattice. A mode counts as local only outside the host's phonon bands, so a defect with none may still vibrate faster than one whose mode lies in a gap between them. Another method's value is for the mode that is highest in r²SCAN, though it may not be that method's own highest. It's r²SCAN's value times their ratio, which may be from a smaller cell or fewer k-points. A small v is a vacancy. For modes of heavier atoms, r²SCAN passed a check against 45 measured lines in semiconductors, with none in an oxide. It found no mode for one. Its harmonic values of the rest were 2.0% off on average and 9% at worst, and its changes between defects in one host were 8% off, with the right sign in 269 of the 270 that were over 3%. HSE06 was about 2% off, and PBEsol and RPBE 3 to 4% too low."], "members": [{"member": "hafnon, HfSiO₄", "note": "In r²SCAN it lies 61% above the host's phonon bands. The light atom with the largest share is N (54%), which is nearest to O at 1.17 Å.", "r²SCAN": 1795.0, "HSE06": 1942.0, "PBEsol": 1753.0, "RPBE": 1742.0}, {"member": "zircon, ZrSiO₄", "note": "In r²SCAN it lies 64% above the host's phonon bands. The light atom with the largest share is N (54%), which is nearest to O at 1.16 Å.", "r²SCAN": 1810.0, "HSE06": 1953.0, "PBEsol": 1766.0, "RPBE": 1755.0}], "agreement": {"margin": 10.0, "all methods": {"on_each_member's_sign": {"agree": 2, "disagree": 0}, "on_each_pair's_order": {"agree": 1, "disagree": 0}}, "HSE06 against r²SCAN": {"on_each_member's_sign": {"agree": 2, "disagree": 0}, "on_each_pair's_order": {"agree": 1, "disagree": 0}, "mean_difference": 145.0, "mean_absolute_difference_as_percent_of_the_mean_size": 8.0, "mean_absolute_difference_in_changes_between_members_as_percent_of_their_mean_size": 26.7}, "PBEsol against r²SCAN": {"on_each_member's_sign": {"agree": 2, "disagree": 0}, "on_each_pair's_order": {"agree": 1, "disagree": 0}, "mean_difference": -43.0, "mean_absolute_difference_as_percent_of_the_mean_size": 2.4, "mean_absolute_difference_in_changes_between_members_as_percent_of_their_mean_size": 13.3}, "RPBE against r²SCAN": {"on_each_member's_sign": {"agree": 2, "disagree": 0}, "on_each_pair's_order": {"agree": 1, "disagree": 0}, "mean_difference": -54.0, "mean_absolute_difference_as_percent_of_the_mean_size": 3.0, "mean_absolute_difference_in_changes_between_members_as_percent_of_their_mean_size": 13.3}}}]}